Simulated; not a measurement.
{"series": "Wet etching by HF with H₃O⁺, with 3 further water molecules: M(OH)₃–NH₂", "what_changes": "the element M", "about": "These values are gathered from the members' own records, and the series may have further members that aren't given here. A pair of members is compared in the methods that have both. The methods disagree on it if two put it in opposite orders, each by more than any stated margin, and it's otherwise too close to tell if one is within that margin. Signs are counted likewise. A percentage is null where the mean size is within the margin. Agreement between methods doesn't show that they're right.", "quantities": [{"quantity": "the free-energy barrier at 25 °C, in kJ/mol, as the largest rise from the separate reactants, their complex or an intermediate", "methods_and_checks": ["Each cluster is a free molecule, whose name gives the bond that breaks after a dash, or as atoms 1 and 2 of its SMILES, and one step's rate isn't a film's etch rate. The functionals' values are def2-TZVPD single points by PySCF 2.15.1, in SMD water unless another continuum is named, on B3LYP-D4's structures, which a learned potential proposed, and with B3LYP-D4's vibrations. Any CCSD(T) is Psi4 1.11's DLPNO, with MP2's correction to the basis limit and ωB97M-V's solvation. The separate reactants are the cluster alone, and the etchant with its waters, each at 1 mol/L but for water, which is pure. Every method's barrier is along the path whose top is the lowest found by ωB97M-V, though it may start from a minimum beside that path, and every method's highest free energy is on that same path, which needn't be the lowest by the other methods. These calculations missed their check against measurements. ωB97M-V's barriers are 13 kJ/mol (17%) off on average for molecules in water, and order 49 of 53 clearly different pairs rightly, but its differences are about as far off as the measured ones are large. Against films' etch rates it's 27 kJ/mol (30%) off for Si, Ge and their compounds, and 44 (54%) too low for metals' oxides. It orders only 24 of 35 clear pairs of films rightly, and wrongly makes nitride faster than silica in dilute HF, and Ge slower than Si in H₂O₂.", "The etchant's parts start together, and the cost of bringing them together from a dilute bath is left out.", {"for": ["Ti(OH)₃–NH₂", "Zr(OH)₃–NH₂", "Hf(OH)₃–NH₂"], "about": "A metal starts with at most four neighbours here, fewer than it has in many solids, and so may react far more easily than its film. Its levels include its uptake of water, which is taken to be fast, so they aren't like for like with a nonmetal's. It can take up only the case's own few waters, which it shares with any second metal, so it may still have too few."}], "members": [{"member": "Si(OH)₃–NH₂", "note": "Associative. Its zero leaves out the coming together of HF and H₃O⁺ from a dilute bath, whose free energy is +21 kJ/mol by ωB97M-V at 1 mol/L, from three waters round each.", "ωB97M-V": 24.6, "PBE0-D3(BJ)": 27.7, "r²SCAN-D4": 26.9, "LC-ωPBE-D3(BJ)": 32.4, "CCSD(T)": 24.0, "ωB97M-V in C-PCM": 25.7}, {"member": "Ge(OH)₃–NH₂", "note": "Associative. Its zero leaves out the coming together of HF and H₃O⁺ from a dilute bath, whose free energy is +21 kJ/mol by ωB97M-V at 1 mol/L, from three waters round each.", "ωB97M-V": 53.6, "PBE0-D3(BJ)": 55.2, "r²SCAN-D4": 57.7, "LC-ωPBE-D3(BJ)": 58.3, "ωB97M-V in C-PCM": 57.6}, {"member": "Ti(OH)₃–NH₂", "note": "Binding first. Its zero leaves out the coming together of HF and H₃O⁺ from a dilute bath, whose free energy is +21 kJ/mol by ωB97M-V at 1 mol/L, from three waters round each. The cluster's form has NH₃(Ti) and O(Ti) in place of the named form's NH₂(Ti) and OH(Ti), since none was found that is clearly lower by ωB97M-V.", "ωB97M-V": 43.3, "PBE0-D3(BJ)": 39.9, "r²SCAN-D4": 39.9, "LC-ωPBE-D3(BJ)": 43.1, "ωB97M-V in C-PCM": 45.1}, {"member": "Zr(OH)₃–NH₂", "note": "Binding first. Its zero leaves out the coming together of HF and H₃O⁺ from a dilute bath, whose free energy is +21 kJ/mol by ωB97M-V at 1 mol/L, from three waters round each. The cluster's form has NH₃(Zr) and O(Zr) in place of the named form's NH₂(Zr) and OH(Zr), since none was found that is clearly lower by ωB97M-V.", "ωB97M-V": 43.2, "PBE0-D3(BJ)": 48.3, "r²SCAN-D4": 43.5, "LC-ωPBE-D3(BJ)": 48.4, "ωB97M-V in C-PCM": 52.7}, {"member": "Hf(OH)₃–NH₂", "note": "Binding first. Its zero leaves out the coming together of HF and H₃O⁺ from a dilute bath, whose free energy is +21 kJ/mol by ωB97M-V at 1 mol/L, from three waters round each.", "ωB97M-V": 40.2, "PBE0-D3(BJ)": 45.3, "r²SCAN-D4": 40.3, "LC-ωPBE-D3(BJ)": 45.0, "ωB97M-V in C-PCM": 43.8}], "agreement": {"margin": 4.0, "all methods": {"on_each_member's_sign": {"agree": 5, "disagree": 0}, "on_each_pair's_order": {"agree": 7, "disagree": 0, "too_close_to_tell": 3}}, "PBE0-D3(BJ) against ωB97M-V": {"on_each_member's_sign": {"agree": 5, "disagree": 0}, "on_each_pair's_order": {"agree": 7, "disagree": 0, "too_close_to_tell": 3}, "mean_difference": 2.3, "mean_absolute_difference_as_percent_of_the_mean_size": 8.9, "mean_absolute_difference_in_changes_between_members_as_percent_of_their_mean_size": 33.6}, "r²SCAN-D4 against ωB97M-V": {"on_each_member's_sign": {"agree": 5, "disagree": 0}, "on_each_pair's_order": {"agree": 7, "disagree": 0, "too_close_to_tell": 3}, "mean_difference": 0.68, "mean_absolute_difference_as_percent_of_the_mean_size": 5.0, "mean_absolute_difference_in_changes_between_members_as_percent_of_their_mean_size": 28.2}, "LC-ωPBE-D3(BJ) against ωB97M-V": {"on_each_member's_sign": {"agree": 5, "disagree": 0}, "on_each_pair's_order": {"agree": 7, "disagree": 0, "too_close_to_tell": 3}, "mean_difference": 4.46, "mean_absolute_difference_as_percent_of_the_mean_size": 11.1, "mean_absolute_difference_in_changes_between_members_as_percent_of_their_mean_size": 27.0}, "ωB97M-V in C-PCM against ωB97M-V": {"on_each_member's_sign": {"agree": 5, "disagree": 0}, "on_each_pair's_order": {"agree": 7, "disagree": 0, "too_close_to_tell": 3}, "mean_difference": 4.0, "mean_absolute_difference_as_percent_of_the_mean_size": 9.8, "mean_absolute_difference_in_changes_between_members_as_percent_of_their_mean_size": 31.1}}}, {"quantity": "the path's highest free energy above the separate reactants at 25 °C, in kJ/mol", "methods_and_checks": ["Each cluster is a free molecule, whose name gives the bond that breaks after a dash, or as atoms 1 and 2 of its SMILES, and one step's rate isn't a film's etch rate. The functionals' values are def2-TZVPD single points by PySCF 2.15.1, in SMD water unless another continuum is named, on B3LYP-D4's structures, which a learned potential proposed, and with B3LYP-D4's vibrations. Any CCSD(T) is Psi4 1.11's DLPNO, with MP2's correction to the basis limit and ωB97M-V's solvation. The separate reactants are the cluster alone, and the etchant with its waters, each at 1 mol/L but for water, which is pure. Every method's barrier is along the path whose top is the lowest found by ωB97M-V, though it may start from a minimum beside that path, and every method's highest free energy is on that same path, which needn't be the lowest by the other methods. These calculations missed their check against measurements. ωB97M-V's barriers are 13 kJ/mol (17%) off on average for molecules in water, and order 49 of 53 clearly different pairs rightly, but its differences are about as far off as the measured ones are large. Against films' etch rates it's 27 kJ/mol (30%) off for Si, Ge and their compounds, and 44 (54%) too low for metals' oxides. It orders only 24 of 35 clear pairs of films rightly, and wrongly makes nitride faster than silica in dilute HF, and Ge slower than Si in H₂O₂.", "The etchant's parts start together, and the cost of bringing them together from a dilute bath is left out.", {"for": ["Ti(OH)₃–NH₂", "Zr(OH)₃–NH₂", "Hf(OH)₃–NH₂"], "about": "A metal starts with at most four neighbours here, fewer than it has in many solids, and so may react far more easily than its film. Its levels include its uptake of water, which is taken to be fast, so they aren't like for like with a nonmetal's. It can take up only the case's own few waters, which it shares with any second metal, so it may still have too few."}], "members": [{"member": "Si(OH)₃–NH₂", "ωB97M-V": -11.2, "PBE0-D3(BJ)": -8.2, "r²SCAN-D4": -14.3, "LC-ωPBE-D3(BJ)": -7.5, "CCSD(T)": -8.8, "ωB97M-V in C-PCM": -20.9}, {"member": "Ge(OH)₃–NH₂", "ωB97M-V": -5.1, "PBE0-D3(BJ)": -0.8, "r²SCAN-D4": -7.9, "LC-ωPBE-D3(BJ)": 3.4, "ωB97M-V in C-PCM": -4.9}, {"member": "Ti(OH)₃–NH₂", "ωB97M-V": -39.6, "PBE0-D3(BJ)": -26.6, "r²SCAN-D4": -35.8, "LC-ωPBE-D3(BJ)": -35.6, "ωB97M-V in C-PCM": -53.5}, {"member": "Zr(OH)₃–NH₂", "ωB97M-V": -116.9, "PBE0-D3(BJ)": -92.2, "r²SCAN-D4": -104.6, "LC-ωPBE-D3(BJ)": -110.5, "ωB97M-V in C-PCM": -144.4}, {"member": "Hf(OH)₃–NH₂", "ωB97M-V": -132.3, "PBE0-D3(BJ)": -111.0, "r²SCAN-D4": -126.3, "LC-ωPBE-D3(BJ)": -129.9, "ωB97M-V in C-PCM": -150.8}], "agreement": {"margin": 4.0, "all methods": {"on_each_member's_sign": {"agree": 4, "disagree": 0, "too_close_to_tell": 1}, "on_each_pair's_order": {"agree": 10, "disagree": 0}}, "PBE0-D3(BJ) against ωB97M-V": {"on_each_member's_sign": {"agree": 4, "disagree": 0, "too_close_to_tell": 1}, "on_each_pair's_order": {"agree": 10, "disagree": 0}, "mean_difference": 13.3, "mean_absolute_difference_as_percent_of_the_mean_size": 21.7, "mean_absolute_difference_in_changes_between_members_as_percent_of_their_mean_size": 16.8}, "r²SCAN-D4 against ωB97M-V": {"on_each_member's_sign": {"agree": 5, "disagree": 0}, "on_each_pair's_order": {"agree": 10, "disagree": 0}, "mean_difference": 3.24, "mean_absolute_difference_as_percent_of_the_mean_size": 9.2, "mean_absolute_difference_in_changes_between_members_as_percent_of_their_mean_size": 11.0}, "LC-ωPBE-D3(BJ) against ωB97M-V": {"on_each_member's_sign": {"agree": 4, "disagree": 0, "too_close_to_tell": 1}, "on_each_pair's_order": {"agree": 10, "disagree": 0}, "mean_difference": 5.0, "mean_absolute_difference_as_percent_of_the_mean_size": 8.2, "mean_absolute_difference_in_changes_between_members_as_percent_of_their_mean_size": 4.1}, "ωB97M-V in C-PCM against ωB97M-V": {"on_each_member's_sign": {"agree": 5, "disagree": 0}, "on_each_pair's_order": {"agree": 10, "disagree": 0}, "mean_difference": -13.9, "mean_absolute_difference_as_percent_of_the_mean_size": 22.9, "mean_absolute_difference_in_changes_between_members_as_percent_of_their_mean_size": 17.8}}}]}